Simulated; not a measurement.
{"formula": "Sr5Ir3O12", "space_group": "P-62m", "property": "plasma frequency and Fermi velocity", "method": {"name": "r²SCAN", "program": "The DFT code and BoltzTraP2 26.3.1", "known_error": "In our tests on 28 metals, its plasma frequencies missed the measured ones by 13% in the median and were mostly too high, most of all in the magnets Fe and FeSn, at 1.7 and 2.6 times the measured."}, "notes": ["BoltzTraP2 interpolated the bands from 465 irreducible k-points. The sums over the Fermi surface are at 300 K, without spin–orbit coupling. The plasma frequency is Drude's, unscreened. All electrons are taken to have one mean free path λ, which isn't calculated. Correlations that make electrons heavier are left out.", "These are the figures of the magnetic order that is given, and can change much with that order.", "The remaining notes are on the crystal's structure and ground state.", "Without a U, r²SCAN can turn an insulating oxide or halide with moments into a metal.", "The magnetic orders were compared without spin–orbit coupling, which is strong on Ir, and can change which is lowest.", "r²SCAN can give a metal moments that are too large, or that the real one lacks, and can choose the wrong order."], "caution": "Some of these results are doubtful; see the notes after them.", "values": {"plasma_frequency_eV": 0.87, "rms_fermi_velocity_1e5_m_per_s": 1.57, "resistivity_times_mean_free_path_1e-16_ohm_m2": 106, "lowest_plasma_frequency_eV": 0.11, "highest_plasma_frequency_eV": 1.5, "resistivity_times_mean_free_path_along_best_axis_1e-16_ohm_m2": 36.0, "resistivity_times_mean_free_path_along_worst_axis_1e-16_ohm_m2": null, "spin_polarisation_of_current_percent": -30}, "structure": {"cell": {"a": 9.874, "c": 3.279}, "sites": [["Sr", "2c", "1/3", "2/3", 0], ["Sr", "3f", 0.2805, 0, 0], ["Ir", "3g", 0.6647, 0, 0.5], ["O", "3f", 0.5409, 0, 0], ["O", "3f", 0.7905, 0, 0], ["O", "6k", 0.214, 0.4416, 0.5]], "relaxed_in": "r²SCAN", "starting_structure": "a guess, made by putting other elements into another crystal's structure, and relaxing or resizing it with learned potentials"}, "ground_state": {"method": "r²SCAN", "program": "dft", "energy_above_hull_meV_per_atom": 0, "magnetic_order": "ferrimagnetic", "kind_of_order_is_decided_in_this_method": false}, "notes_on_the_results": {"notes": ["The plasma frequency is 0.11 eV in the ab plane and 1.50 along c, with a root mean square of 0.87.", "The resistivity times λ is 3500 × 10⁻¹⁶ Ω m² in the ab plane and 36.0 along c, with a harmonic mean of 106. A product of over 999 isn't given as a value, since it is only rough, and the k-mesh's noise can make it far too low.", "The mean plasma frequency is 0.51 eV for the majority spin and 0.70 eV for the minority spin, which add in squares. In these sums the two spins have 0.05 and 0.11 states per eV and atom, with root-mean-square velocities of 1.71 and 1.51 × 10⁵ m/s. With one relaxation time, the current's spin polarisation is 30%, in favour of the minority spin.", "A plasma frequency under 0.2 eV may be mostly the k-mesh's noise.", "Its free electrons move almost only along one direction. Such a metal often opens a gap by a Peierls distortion, which needs a larger cell or less symmetry than the relaxation allows.", "In this method it has few carriers, whose number rests on a slight overlap of the bands, so these figures are only rough.", "The remaining notes are on the crystal's structure and ground state.", "The magnetic order is undecided, since the lowest states are too close to rank with confidence.", "Spin–orbit coupling takes the ground state's density of states at the Fermi level from 0.19 to 0.24 per eV per atom."]}, "run_times": {"this_property": ["r²SCAN single point with band energies, 5 runs (20 atoms, 576 k-points, spin-polarised): from 58 s (bands at 176 k-points) to 2.6 min (bands at 465 k-points) on 16 vCPUs (AMD EPYC), summing to 8.8 min.", "BoltzTraP2, band interpolation and Boltzmann transport, 3 runs (20 atoms, 8 bands): from 4 s (72 irreducible k-points) to 4 s (465 irreducible k-points) on 4 vCPUs (Intel Xeon), summing to 12 s.", "Together these used 2.3 vCPU-hours."]}}